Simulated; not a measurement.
{"material": "P6₃/mmc InGaO₃(0001) on P-3m1 Ba₅Ta₄O₁₅(0001)", "family": "junctions of semiconductors and insulators", "design": {"substrate": "Ba5Ta4O15", "film": "InGaO3", "fit": 1}, "method": "One abrupt interface between two stoichiometric slabs in vacuum, at 0 K, with the film strained to the substrate. Each crystal was relaxed beforehand in r²SCAN+rVV10 in VASP. The learned potential PET-MAD ranked its faces and endings, and with D3 chose the arrangement, and but for a ferromagnet set the film's thinning and inner displacements and each slab's far face, which DFT holds as they are. r²SCAN+rVV10 in our DFT code (PAW, 480 eV, dipole correction) relaxed up to 6 Å on each side of the interface, and the same atoms of each slab alone, for up to three pairs of endings. The values are those of the pair with the highest work of separation less what its two cuts cost in the potential. Band edges are those of the unstrained bulk crystals in HSE06, plus any spin–orbit shift from r²SCAN in VASP, lined up by the atoms' potentials in each slab's middle, and followed to the interface along any field there.", "check_against_measurements": {"summary": "The valence offsets were compared with published measurements on 103 pairs, whatever face was measured, and the conduction offsets on 40, many of them derived from measured gaps. They were 0.91 and 0.93 eV off (root mean square). Half of the valence offsets were within 0.38 eV, but 19 missed by over 1 eV, and the worst by 3.9 eV. Sorted afterwards, those with a face that is said to be made neutral by a partly filled plane, or with a warning of a field, did no better than predicting no change, and those with a gap of over 6 eV were about 1.2 eV off. The work and the dipole are unchecked. About a fifth of the library was added after this comparison: most of its magnets, ordered alloys and semimetals, every crystal of over 24 atoms, and those with Pr, Nd or a noble gas.", "properties": {"valence offset": {"bar": "missed, with a mean error in a change of 0.92 eV, against a bar of 0.35 and 1.76 for predicting no change", "least_change_taken_as_resolved": "0.95 eV"}, "conduction offset": {"bar": "missed, with a mean error in a change of 0.70 eV, against a bar of 0.35 and 1.42 for predicting no change", "least_change_taken_as_resolved": "0.95 eV"}}}, "warnings": ["InGaO₃'s bare levels, and so the dipole, are those of its partly filled plane, and may be far from a real surface's.", "Nothing tests whether the two crystals would react, or whether this interface could be grown. Other faces, endings or oxygen contents can give very different values."], "caution": "Some of these results are doubtful; see the notes after them.", "substrate": {"formula": "Ba5Ta4O15", "space_group": "P-3m1", "lattice_lengths_A": [5.779, 5.779, 11.782], "face": "(0001)", "cells_in_the_ending": 1, "outer_planes_before_relaxing": "Ba, O₃ at 0.5 Å, Ta at 1.4 Å, BaO₃ at 2.8 Å", "hse06_gap_eV": 4.35, "spin_orbit_coupling_included": true, "bare_ionisation_energy_eV": 5.79, "bare_electron_affinity_eV": 1.45}, "film": {"formula": "InGaO3", "space_group": "P6_3/mmc", "lattice_lengths_A": [3.322, 3.322, 12.027], "face": "(0001)", "cells_in_the_ending": 2, "outer_planes_before_relaxing": "GaO, O₂ at 2.0 Å", "hse06_gap_eV": 3.3, "spin_orbit_coupling_included": true, "bare_ionisation_energy_eV": 7.91, "bare_electron_affinity_eV": 4.61}, "fit": "6 cells of InGaO₃(0001) on 2 of Ba₅Ta₄O₁₅(0001), with [01-10] along [11-20], in 57.8 Å² and 186 atoms; the film is strained by +0.4% and +0.4% in the plane and −0.3% along its normal", "values": {"valence_offset_eV": -0.81, "conduction_offset_eV": -1.86, "work_of_separation_J_per_m2": 0.5, "shortest_distance_across_A": 1.97, "interface_dipole_eV": 1.31, "alignment": "staggered (type II), with the lower conduction edge in InGaO₃ and the higher valence edge in Ba₅Ta₄O₁₅"}, "standard_errors": {}, "definitions": {"valence_offset_eV": "The film's valence edge less the substrate's.", "conduction_offset_eV": "The film's conduction edge less the substrate's.", "work_of_separation_J_per_m2": "The energy to part the interface into two relaxed slabs, with the film still strained.", "shortest_distance_across_A": "The shortest distance between an atom of the substrate and one of the film.", "interface_dipole_eV": "How far joining raises the film's levels against the substrate's, from where a common vacuum level puts them."}, "search": ["the learned potential PET-MAD, with D3's dispersion, relaxed 32 placings, and has a work of separation of 0.63 J/m² for this one", "Ba₅Ta₄O₁₅ ends, before relaxing and in one cell of its face, in Ba, O₃ at 0.5 Å, Ta at 1.4 Å, BaO₃ at 2.8 Å", "InGaO₃(0001) is made neutral by a partly filled outer plane, and ends, before relaxing and in 2 cells of its face, in GaO, O₂ at 2.0 Å"], "other_endings": [], "bonding": "shortest distance across 1.97 Å (Ga–O, the film's atom first); contacts within 1.17 times their covalent radii and 0.7 Å of both atoms' shortest: Ga–O 1.7 per nm² at 1.97 Å, O–Ba 5.2 per nm² at 2.64–2.68 Å, Ga–Ba 1.7 per nm² at 3.33 Å", "structure": {"cell_A": [[5.779, 0.0, 0.0], [0.0, 10.01, 0.0], [0.0, 0.0, 57.6]], "symbols": "Ba O O O Ta Ba O O O Ta Ba O O O Ta O O O Ba Ta O O O Ba Ba O O O Ta Ba O O O Ta Ba O O O Ta O O O Ba Ta O O O Ba Ba O O O Ta Ba O O O Ta Ba O O O Ta O O O Ba Ta O O O Ba Ba O O O Ta Ba O O O Ta Ba O O O Ta O O O Ba Ta O O O Ba Ga O O O In In O O Ga O Ga O O O In In O O Ga O Ga O O O In In O O O Ga Ga O O O In In O O Ga O Ga O O O In In O O Ga O Ga O O O In In O O O Ga Ga O O O In In O O Ga O Ga O O O In In O O Ga O Ga O O O In In O O O Ga", "substrate_atoms": 96, "positions_from_the_learned_potential_A": [[0.0, 3.34, 7.27], [2.89, 3.37, 7.59], [1.41, 0.82, 7.59], [4.36, 0.81, 7.59], [5.78, 0.0, 8.44], [2.89, 1.67, 9.6], [5.78, 1.7, 9.91], [1.42, 4.15, 9.91], [4.37, 4.15, 9.9], [5.78, 3.34, 10.95], [0.0, 0.0, 12.17], [4.33, 2.5, 12.17], [1.44, 2.5, 12.17], [-0.0, 5.0, 12.17], [2.89, 1.67, 13.4], [2.89, 3.32, 14.43], [1.46, 0.84, 14.43], [4.32, 0.84, 14.43], [-0.0, 3.34, 14.67], [0.0, 0.0, 15.88], [-0.0, 1.64, 16.73], [1.47, 4.18, 16.73], [4.31, 4.18, 16.73], [2.89, 1.67, 17.26], [-0.0, 3.34, 18.87], [2.89, 3.36, 19.4], [1.42, 0.82, 19.4], [4.36, 0.82, 19.4], [0.0, 0.0, 20.26], [2.89, 1.67, 21.46], [5.78, 1.68, 21.7], [1.43, 4.16, 21.7], [4.35, 4.16, 21.7], [-0.0, 3.34, 22.73], [0.0, 0.0, 23.96], [4.33, 2.5, 23.96], [1.44, 2.5, 23.96], [-0.0, 5.0, 23.96], [2.89, 1.67, 25.23], [2.94, 3.32, 26.21], [1.42, 0.89, 26.21], [4.28, 0.79, 26.22], [5.77, 3.33, 26.58], [0.03, 9.99, 27.72], [5.53, 1.59, 28.56], [1.59, 4.01, 28.55], [4.4, 4.44, 28.52], [2.93, 1.72, 29.16], [2.89, 8.35, 7.27], [0.0, 8.38, 7.59], [4.3, 5.83, 7.59], [1.47, 5.81, 7.59], [2.89, 5.01, 8.44], [5.78, 6.67, 9.6], [2.89, 6.71, 9.91], [4.31, 9.16, 9.91], [1.48, 9.16, 9.9], [2.89, 8.34, 10.95], [2.89, 5.0, 12.17], [1.44, 7.51, 12.17], [4.33, 7.51, 12.17], [2.89, -0.0, 12.17], [-0.0, 6.67, 13.4], [5.78, 8.32, 14.43], [4.35, 5.85, 14.43], [1.43, 5.85, 14.43], [2.89, 8.34, 14.67], [2.89, 5.0, 15.88], [2.89, 6.65, 16.73], [4.36, 9.19, 16.73], [1.42, 9.19, 16.73], [-0.0, 6.67, 17.26], [2.89, 8.34, 18.87], [5.78, 8.37, 19.4], [4.31, 5.83, 19.4], [1.47, 5.83, 19.4], [2.89, 5.0, 20.26], [-0.0, 6.67, 21.46], [2.89, 6.69, 21.7], [4.32, 9.17, 21.7], [1.46, 9.17, 21.7], [2.89, 8.34, 22.73], [2.89, 5.0, 23.96], [1.44, 7.51, 23.96], [4.33, 7.51, 23.96], [2.89, -0.0, 23.96], [0.0, 6.68, 25.22], [0.09, 8.33, 26.2], [4.31, 5.92, 26.21], [1.4, 5.78, 26.2], [2.91, 8.35, 26.58], [2.86, 5.03, 27.7], [2.6, 6.63, 28.54], [4.58, 8.9, 28.55], [1.57, 9.44, 28.56], [5.74, 6.62, 29.14], [1.39, 3.73, 49.63], [1.32, 5.4, 50.33], [4.75, 5.4, 47.76], [1.77, 3.73, 47.85], [3.79, 3.73, 46.81], [0.82, 5.4, 46.66], [5.68, 7.07, 45.66], [2.76, 5.4, 45.73], [5.67, 7.07, 43.74], [3.74, 3.73, 43.74], [2.78, 5.4, 43.74], [0.85, 5.4, 43.74], [5.67, 7.07, 41.79], [2.78, 5.4, 41.79], [3.74, 3.73, 40.75], [0.85, 5.4, 40.75], [4.7, 5.4, 39.7], [1.81, 3.73, 39.7], [4.7, 5.4, 37.75], [3.74, 3.73, 37.75], [1.81, 3.73, 37.75], [0.85, 5.4, 37.75], [4.74, 5.39, 35.83], [1.71, 3.73, 35.71], [3.72, 3.72, 34.95], [0.85, 5.45, 34.6], [5.65, 7.19, 33.72], [2.89, 5.3, 33.66], [3.87, 3.2, 31.4], [4.07, 4.87, 32.21], [1.39, 7.07, 49.63], [1.32, 8.74, 50.33], [4.75, 8.74, 47.76], [1.77, 7.07, 47.85], [3.79, 7.07, 46.81], [0.82, 8.73, 46.66], [5.68, 0.39, 45.66], [2.76, 8.73, 45.73], [5.67, 0.4, 43.74], [3.74, 7.07, 43.74], [2.78, 8.74, 43.74], [0.85, 8.74, 43.74], [5.67, 0.39, 41.79], [2.78, 8.74, 41.79], [3.74, 7.07, 40.75], [0.85, 8.74, 40.75], [4.7, 8.74, 39.7], [1.81, 7.07, 39.7], [4.7, 8.74, 37.75], [3.74, 7.07, 37.75], [1.81, 7.07, 37.75], [0.85, 8.74, 37.75], [4.75, 8.79, 35.8], [1.86, 7.02, 35.77], [3.81, 7.02, 34.85], [0.9, 8.67, 34.74], [5.4, 0.81, 33.48], [2.9, 8.6, 33.64], [4.12, 6.63, 31.43], [3.71, 8.35, 31.96], [1.39, 0.4, 49.63], [1.32, 2.06, 50.33], [4.75, 2.06, 47.76], [1.77, 0.39, 47.85], [3.79, 0.39, 46.81], [0.82, 2.06, 46.66], [5.68, 3.73, 45.66], [2.76, 2.06, 45.73], [5.67, 3.73, 43.74], [3.74, 0.39, 43.74], [2.78, 2.06, 43.74], [0.85, 2.06, 43.74], [5.67, 3.73, 41.79], [2.78, 2.06, 41.79], [3.74, 0.4, 40.75], [0.85, 2.06, 40.75], [4.7, 2.06, 39.7], [1.81, 0.4, 39.7], [4.7, 2.06, 37.75], [3.74, 0.39, 37.75], [1.81, 0.4, 37.75], [0.85, 2.06, 37.75], [4.76, 2.09, 35.82], [1.72, 0.36, 35.71], [3.73, 0.39, 34.93], [0.83, 2.11, 34.61], [5.41, 4.06, 33.51], [2.85, 1.98, 33.75], [3.72, 0.05, 31.35], [4.1, 1.61, 32.31]], "relaxed_positions_A": [[0.0, 3.34, 7.27], [2.89, 3.37, 7.59], [1.41, 0.82, 7.59], [4.36, 0.81, 7.59], [5.78, 0.0, 8.44], [2.89, 1.67, 9.6], [5.78, 1.7, 9.91], [1.42, 4.15, 9.91], [4.37, 4.15, 9.9], [5.78, 3.34, 10.95], [0.0, 0.0, 12.17], [4.33, 2.5, 12.17], [1.44, 2.5, 12.17], [0.0, 5.0, 12.17], [2.89, 1.67, 13.4], [2.89, 3.32, 14.43], [1.46, 0.84, 14.43], [4.32, 0.84, 14.43], [0.0, 3.34, 14.67], [0.0, 0.0, 15.88], [0.0, 1.64, 16.73], [1.47, 4.18, 16.73], [4.31, 4.18, 16.73], [2.89, 1.67, 17.26], [0.0, 3.34, 18.87], [2.89, 3.36, 19.4], [1.42, 0.82, 19.4], [4.36, 0.82, 19.4], [0.0, 0.0, 20.26], [2.89, 1.67, 21.46], [5.78, 1.68, 21.7], [1.43, 4.16, 21.7], [4.35, 4.16, 21.7], [0.0, 3.34, 22.73], [0.0, 0.0, 23.96], [4.33, 2.5, 23.96], [1.44, 2.5, 23.96], [0.0, 5.0, 23.96], [2.89, 1.69, 25.19], [2.96, 3.3, 26.3], [1.44, 0.9, 26.2], [4.3, 0.82, 26.17], [5.77, 3.36, 26.53], [-0.04, 10.04, 27.65], [5.59, 1.66, 28.49], [1.43, 4.26, 28.5], [4.14, 4.64, 29.04], [2.77, 1.64, 28.95], [2.89, 8.35, 7.27], [0.0, 8.38, 7.59], [4.3, 5.83, 7.59], [1.47, 5.81, 7.59], [2.89, 5.01, 8.44], [5.78, 6.67, 9.6], [2.89, 6.71, 9.91], [4.31, 9.16, 9.91], [1.48, 9.16, 9.9], [2.89, 8.34, 10.95], [2.89, 5.0, 12.17], [1.44, 7.51, 12.17], [4.33, 7.51, 12.17], [2.89, 0.0, 12.17], [0.0, 6.67, 13.4], [5.78, 8.32, 14.43], [4.35, 5.85, 14.43], [1.43, 5.85, 14.43], [2.89, 8.34, 14.67], [2.89, 5.0, 15.88], [2.89, 6.65, 16.73], [4.36, 9.19, 16.73], [1.42, 9.19, 16.73], [0.0, 6.67, 17.26], [2.89, 8.34, 18.87], [5.78, 8.37, 19.4], [4.31, 5.83, 19.4], [1.47, 5.83, 19.4], [2.89, 5.0, 20.26], [0.0, 6.67, 21.46], [2.89, 6.69, 21.7], [4.32, 9.17, 21.7], [1.46, 9.17, 21.7], [2.89, 8.34, 22.73], [2.89, 5.0, 23.96], [1.44, 7.51, 23.96], [4.33, 7.51, 23.96], [2.89, 0.0, 23.96], [0.01, 6.67, 25.18], [0.05, 8.31, 26.18], [4.4, 5.84, 26.31], [1.44, 5.81, 26.15], [2.87, 8.4, 26.44], [2.85, 5.11, 27.71], [2.59, 6.76, 28.39], [4.42, 9.03, 28.41], [1.42, 9.33, 28.52], [5.84, 6.83, 28.88], [1.76, 3.35, 48.98], [1.69, 5.02, 49.67], [5.12, 5.02, 47.11], [2.13, 3.35, 47.2], [4.16, 3.35, 46.16], [1.18, 5.02, 46.01], [6.05, 6.68, 45.01], [3.13, 5.02, 45.08], [6.03, 6.69, 43.09], [4.11, 3.35, 43.09], [3.14, 5.02, 43.09], [1.22, 5.02, 43.09], [6.03, 6.68, 41.14], [3.14, 5.02, 41.14], [4.11, 3.35, 40.09], [1.22, 5.02, 40.09], [5.07, 5.02, 39.05], [2.18, 3.35, 39.05], [5.07, 5.02, 37.1], [4.1, 3.35, 37.1], [2.18, 3.35, 37.1], [1.22, 5.02, 37.1], [5.07, 5.05, 35.16], [2.19, 3.39, 35.13], [4.13, 3.38, 34.18], [1.22, 5.01, 33.97], [6.08, 6.74, 33.06], [3.24, 4.95, 32.84], [4.04, 2.92, 30.94], [3.87, 4.74, 30.99], [1.76, 6.69, 48.98], [1.69, 8.35, 49.67], [5.12, 8.35, 47.11], [2.13, 6.68, 47.2], [4.16, 6.68, 46.16], [1.18, 8.35, 46.01], [6.05, 0.01, 45.01], [3.13, 8.35, 45.08], [6.03, 0.01, 43.09], [4.11, 6.68, 43.09], [3.14, 8.35, 43.09], [1.22, 8.35, 43.09], [6.03, 0.01, 41.14], [3.14, 8.35, 41.14], [4.11, 6.69, 40.09], [1.22, 8.35, 40.09], [5.07, 8.35, 39.05], [2.18, 6.69, 39.05], [5.07, 8.35, 37.1], [4.1, 6.68, 37.1], [2.18, 6.69, 37.1], [1.22, 8.35, 37.1], [5.08, 8.36, 35.15], [2.25, 6.63, 35.12], [4.16, 6.63, 34.02], [1.23, 8.27, 34.14], [5.71, 0.39, 32.85], [3.15, 8.34, 33.06], [4.11, 6.65, 30.87], [3.65, 8.32, 31.27], [1.76, 0.01, 48.98], [1.69, 1.68, 49.67], [5.12, 1.68, 47.11], [2.13, 0.01, 47.2], [4.16, 0.01, 46.16], [1.18, 1.68, 46.01], [6.05, 3.35, 45.01], [3.13, 1.68, 45.08], [6.03, 3.35, 43.09], [4.11, 0.01, 43.09], [3.14, 1.68, 43.09], [1.22, 1.68, 43.09], [6.03, 3.35, 41.14], [3.14, 1.68, 41.14], [4.11, 0.01, 40.09], [1.22, 1.68, 40.09], [5.07, 1.68, 39.05], [2.18, 0.01, 39.05], [5.07, 1.68, 37.1], [4.1, 0.01, 37.1], [2.18, 0.01, 37.1], [1.22, 1.68, 37.1], [5.1, 1.69, 35.22], [2.05, -0.03, 35.12], [4.08, 0.01, 34.34], [1.19, 1.74, 34.03], [5.99, 3.37, 33.08], [3.19, 1.63, 33.22], [3.69, 0.02, 30.83], [4.46, 1.39, 31.81]], "largest_force_eV_per_A": 0.054}, "notes_on_the_results": {"warnings": ["The interface has rearranged, moving an atom of Ga in InGaO₃ by 1.5 Å. The work includes that, and another search could end elsewhere."]}, "run_times": ["structure search with the learned potential PET-MAD and D3 (186 atoms): 596 s on 16 vCPUs (AMD EPYC).", "r²SCAN+rVV10 potentials and edges of a bulk crystal in our DFT code, 2 runs (10 to 24 atoms): 6 s each on 16 vCPUs (AMD EPYC).", "HSE06 band edges of a bulk crystal in our DFT code (24 atoms): 8 s on 60 vCPUs (AMD EPYC).", "HSE06 band edges of a bulk crystal in our DFT code (10 atoms): 8 s on 16 vCPUs (AMD EPYC).", "r²SCAN+rVV10 relaxation of a slab in our DFT code, 4 runs (90 to 186 atoms): 117 to 2,750 s each on 16 vCPUs (AMD EPYC, Intel Xeon).", "r²SCAN+rVV10 single point of a slab in our DFT code, 3 runs (90 to 186 atoms): 39 to 300 s each on 16 vCPUs (AMD EPYC, Intel Xeon)."]}